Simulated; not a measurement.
{"material": "I4₁/amd Sn(110) on Pnma BaBr₂(001)", "family": "metals on semiconductors and insulators", "design": {"substrate": "BaBr2", "film": "Sn", "fit": 1}, "method": "One abrupt interface between two stoichiometric slabs in vacuum, at 0 K, with the film strained to the substrate. Indices are on the axes of each space group's standard setting. Each crystal was relaxed beforehand in r²SCAN+rVV10 in VASP. The learned potential PET-MAD ranked its faces and endings, and with D3 chose the arrangement, and but for magnetic metals and some other magnets set the film's thinning and inner displacements and each slab's far face, which DFT holds as they are. r²SCAN+rVV10 in our DFT code (PAW, 480 eV, dipole correction) relaxed up to 6 Å on each side of the interface, and the same atoms of each slab alone, for up to three pairs of endings. The values are those of the pair with the highest work of separation less the cost of its two cuts, which is the potential's less what the bare slabs gain in DFT. Band edges are those of the unstrained bulk crystals in HSE06, plus any spin–orbit shift from r²SCAN in VASP, lined up by the atoms' potentials in each slab's middle, and followed to the interface along any field there.", "check_against_measurements": {"summary": "The barriers were compared with published measurements on 249 pairs, whatever face was measured and with a pair's two barriers related by its measured gap, and were 0.45 eV off for electrons and 0.53 for holes (root mean square), with the largest misses on wide gaps. Their differences between two substrates under one metal beat predicting none, though for electrons only narrowly without the gaps of over 5 eV, but those between two metals on one substrate didn't: they were 0.44 eV off against 0.38, though 70% of those measured at 0.2 eV or more had the right sign. The works were compared with those of 62 pairs, mostly from liquid drops on ceramics or glass and then raised by 28% (the median by which the solid metals' calculated surface energies exceed their liquids' measured surface tensions), and were 0.76 J/m² too high on average, most of all on nitrides, SiC and diamond, and their differences were worse than predicting none (1.04 against 0.54 J/m²). The dipole is unchecked. Where two metals' barriers were calculated to differ by 0.65 eV or more, the measured difference was typically a third of that, so a ranking of metals is the calculation's, and may not hold in real contacts. The 25 electron barriers that were calculated at 0.6 eV or less, with 1.5 eV or more for holes, were 0.5 eV too low on average. About a fifth of the library was added after this comparison: most of its magnets, ordered alloys and semimetals, every crystal of over 24 atoms, and those with Pr, Nd or a noble gas. Eleven electron barriers with those metals, seven of them Cr's, were then 0.77 eV off, or 0.43 without Cr on BN, which was 2.2 eV too low. Three more were stopped unfinished.", "properties": {"electron barrier": {"bar": "missed, with an error in a change of substrate of 0.63 eV, against a bar of 0.40 and 1.31 for predicting no change", "least_change_taken_as_resolved": "0.65 eV"}, "hole barrier": {"bar": "missed, with an error in a change of substrate of 0.80 eV, against a bar of 0.40 and 1.71 for predicting no change", "least_change_taken_as_resolved": "0.8 eV"}}, "failed": {"a barrier's change between two metals on one substrate": "an error of 0.44 eV, against a bar of 0.40 and 0.38 for predicting no change", "work of separation": "an error in a change of 1.04 J/m², against a bar of 0.45 and 0.54 for predicting no change"}}, "known_limit": "Against measurements of liquid metals on crystals with a gap, this method's works of separation did worse than predicting no change. They are those of ideal, clean faces, and can be many times the measured ones, above all on diamond, SiC and nitrides.", "warnings": ["Nothing tests how far the two crystals would react in time, or whether this interface could be grown. Other faces, endings or oxygen contents can give very different values."], "substrate": {"formula": "BaBr2", "space_group": "Pnma", "lattice_lengths_A": [8.241, 4.939, 9.924], "face": "(001)", "cells_in_the_ending": 1, "outer_planes_before_relaxing": "Br, Ba at 0.5 Å, Br at 1.0 Å, Br at 2.4 Å", "on_the_relaxed_bare_face": "each element's outermost atom lies at a depth of 0.0 Å for Br and 0.8 Å for Ba", "hse06_gap_eV": 5.19, "r2scan_rvv10_gap_without_spin_orbit_coupling_eV": 4.68, "spin_orbit_coupling_included": true, "bare_ionisation_energy_eV": 6.63, "bare_electron_affinity_eV": 1.44}, "film": {"formula": "Sn", "space_group": "I4_1/amd", "lattice_lengths_A": [5.836, 5.836, 3.185], "face": "(110)", "cells_in_the_ending": 1, "outer_planes_before_relaxing": "Sn, Sn at 2.1 Å", "note": "The lattice lengths are the unstrained crystal's, and the bare levels the strained film's.", "bare_work_function_eV": 4.5}, "fit": "6 cells of Sn(110) on 2 of BaBr₂(001), with [1-10] along [100], in 81.4 Å² and 84 atoms; the film is strained by +3.4% and −0.2% in the plane and −0.8% along its normal", "values": {"electron_barrier_eV": 2.73, "hole_barrier_eV": 2.46, "work_of_separation_J_per_m2": 0.35, "shortest_distance_across_A": 3.22, "interface_dipole_eV": 0.33}, "standard_errors": {}, "definitions": {"electron_barrier_eV": "The substrate's conduction edge less the Fermi level.", "hole_barrier_eV": "The Fermi level less the substrate's valence edge.", "work_of_separation_J_per_m2": "The energy to part the interface into two relaxed slabs, with the film still strained.", "shortest_distance_across_A": "The shortest distance between an atom of the substrate and one of the film.", "interface_dipole_eV": "How far joining raises the film's levels against the substrate's, from where a common vacuum level puts them."}, "search": ["the learned potential PET-MAD, with D3's dispersion, relaxed 32 placings, and has a work of separation of 0.34 J/m² for this one", "BaBr₂ ends, before relaxing and in one cell of its face, in Br, Ba at 0.5 Å, Br at 1.0 Å, Br at 2.4 Å", "Sn ends, before relaxing and in one cell of its face, in Sn, Sn at 2.1 Å"], "other_endings": [], "bonding": "shortest distance across 3.22 Å (Sn–Br, the film's atom first); contacts within 1.17 times their covalent radii and 0.7 Å of both atoms' shortest: Sn–Ba 3.7 per nm² at 3.66–4.05 Å", "structure": {"cell_A": [[0.0, 8.241, 0.0], [-9.878, 0.0, 0.0], [0.0, 0.0, 44.8]], "symbols": "Br Ba Br Br Ba Br Br Ba Br Br Ba Br Br Ba Br Br Ba Br Br Ba Br Br Ba Br Br Ba Br Br Ba Br Br Ba Br Br Ba Br Br Ba Br Br Ba Br Br Ba Br Br Ba Br Sn Sn Sn Sn Sn Sn Sn Sn Sn Sn Sn Sn Sn Sn Sn Sn Sn Sn Sn Sn Sn Sn Sn Sn Sn Sn Sn Sn Sn Sn Sn Sn Sn Sn Sn Sn", "substrate_atoms": 48, "positions_from_the_learned_potential_A": [[-1.24, 8.11, 6.87], [-3.71, 6.22, 7.62], [-3.71, 2.95, 7.64], [-1.24, 5.21, 9.33], [-1.25, 2.0, 9.6], [-3.71, 8.0, 10.3], [-3.7, 3.89, 11.85], [-1.23, 6.17, 12.36], [-1.23, 1.19, 12.85], [-3.7, 7.06, 14.23], [-3.7, 2.07, 14.72], [-1.23, 4.35, 15.23], [-1.23, 0.23, 16.81], [-3.7, 6.19, 17.33], [-3.7, 2.94, 17.81], [-1.23, 5.31, 19.2], [-1.23, 2.05, 19.68], [-3.7, 8.01, 20.2], [-3.72, 3.87, 21.71], [-1.25, 6.12, 22.38], [-1.21, 1.07, 22.72], [-3.72, 7.01, 24.4], [-3.69, 2.02, 24.4], [-1.28, 4.08, 25.06], [-6.18, 8.11, 6.87], [-8.65, 6.22, 7.62], [-8.65, 2.95, 7.64], [-6.18, 5.21, 9.33], [-6.19, 2.0, 9.6], [-8.65, 8.0, 10.3], [-8.64, 3.89, 11.85], [-6.17, 6.17, 12.36], [-6.17, 1.19, 12.85], [-8.64, 7.06, 14.23], [-8.64, 2.07, 14.72], [-6.17, 4.35, 15.23], [-6.17, 0.23, 16.81], [-8.64, 6.19, 17.33], [-8.64, 2.94, 17.81], [-6.17, 5.31, 19.2], [-6.17, 2.05, 19.68], [-8.64, 8.01, 20.2], [-8.65, 3.89, 21.75], [-6.2, 6.14, 22.38], [-6.22, 1.09, 22.74], [-8.66, 7.02, 24.44], [-8.68, 2.07, 24.49], [-6.15, 4.05, 25.06], [-1.09, 7.1, 37.93], [-0.3, 0.94, 35.96], [-9.35, 7.12, 33.87], [-2.45, 1.11, 31.83], [-1.09, 7.37, 29.69], [-0.97, 1.35, 27.79], [-2.74, 2.98, 37.93], [-1.94, 5.06, 35.96], [-1.12, 3.0, 33.87], [-4.06, 5.24, 31.85], [-2.7, 3.23, 29.69], [-2.77, 5.57, 27.84], [-4.39, 7.1, 37.93], [-3.59, 0.94, 35.96], [-2.77, 7.12, 33.87], [-5.76, 1.14, 31.87], [-4.4, 7.44, 29.84], [-4.24, 1.35, 27.9], [-6.03, 2.98, 37.93], [-5.24, 5.06, 35.96], [-4.41, 3.0, 33.87], [-7.36, 5.23, 31.85], [-6.02, 3.22, 29.71], [-5.95, 5.52, 27.84], [-7.68, 7.1, 37.93], [-6.88, 0.94, 35.96], [-6.06, 7.12, 33.87], [-9.06, 1.13, 31.82], [-7.67, 7.42, 29.82], [-7.51, 1.34, 27.88], [-9.32, 2.98, 37.93], [-8.53, 5.06, 35.96], [-7.71, 3.0, 33.87], [-0.78, 5.24, 31.82], [-9.33, 3.22, 29.67], [-9.13, 5.59, 27.83]], "relaxed_positions_A": [[-1.24, 8.11, 6.87], [-3.71, 6.22, 7.62], [-3.71, 2.95, 7.64], [-1.24, 5.21, 9.33], [-1.25, 2.0, 9.6], [-3.71, 8.0, 10.3], [-3.7, 3.89, 11.85], [-1.23, 6.17, 12.36], [-1.23, 1.19, 12.85], [-3.7, 7.06, 14.23], [-3.7, 2.07, 14.72], [-1.23, 4.35, 15.23], [-1.23, 0.23, 16.81], [-3.7, 6.19, 17.33], [-3.7, 2.94, 17.81], [-1.23, 5.31, 19.2], [-1.23, 2.05, 19.68], [-3.7, 8.01, 20.2], [-3.71, 3.88, 21.7], [-1.24, 6.14, 22.38], [-1.22, 1.08, 22.72], [-3.72, 7.03, 24.39], [-3.69, 2.05, 24.41], [-1.26, 4.12, 25.03], [-6.18, 8.11, 6.87], [-8.65, 6.22, 7.62], [-8.65, 2.95, 7.64], [-6.18, 5.21, 9.33], [-6.19, 2.0, 9.6], [-8.65, 8.0, 10.3], [-8.64, 3.89, 11.85], [-6.17, 6.17, 12.36], [-6.17, 1.19, 12.85], [-8.64, 7.06, 14.23], [-8.64, 2.07, 14.72], [-6.17, 4.35, 15.23], [-6.17, 0.23, 16.81], [-8.64, 6.19, 17.33], [-8.64, 2.94, 17.81], [-6.17, 5.31, 19.2], [-6.17, 2.05, 19.68], [-8.64, 8.01, 20.2], [-8.65, 3.89, 21.73], [-6.19, 6.15, 22.37], [-6.2, 1.1, 22.74], [-8.65, 7.03, 24.41], [-8.68, 2.08, 24.48], [-6.16, 4.07, 25.02], [-1.02, 6.94, 37.87], [-0.22, 0.77, 35.9], [-9.28, 6.95, 33.8], [-2.53, 1.01, 31.81], [-0.98, 7.4, 29.72], [-1.01, 1.37, 27.79], [-2.67, 2.82, 37.87], [-1.87, 4.89, 35.9], [-1.05, 2.83, 33.8], [-4.16, 5.11, 31.84], [-2.61, 3.26, 29.68], [-2.76, 5.64, 27.86], [-4.31, 6.94, 37.87], [-3.52, 0.77, 35.9], [-2.69, 6.95, 33.8], [-5.83, 1.04, 31.88], [-4.32, 7.43, 29.85], [-4.31, 1.38, 27.95], [-5.96, 2.82, 37.87], [-5.16, 4.89, 35.9], [-4.34, 2.83, 33.8], [-7.48, 5.12, 31.84], [-5.93, 3.28, 29.73], [-5.95, 5.59, 27.85], [-7.61, 6.94, 37.87], [-6.81, 0.77, 35.9], [-5.99, 6.95, 33.8], [-9.14, 1.01, 31.81], [-7.55, 7.42, 29.83], [-7.53, 1.37, 27.92], [-9.25, 2.82, 37.87], [-8.46, 4.89, 35.9], [-7.63, 2.83, 33.8], [-0.88, 5.11, 31.79], [-9.23, 3.24, 29.66], [-9.15, 5.64, 27.86]], "largest_force_eV_per_A": 0.027}, "run_times": ["structure search with the learned potential PET-MAD and D3 (84 atoms): 106 s on 16 vCPUs (AMD EPYC).", "r²SCAN+rVV10 potentials and edges of a bulk crystal in our DFT code (12 atoms): 6 s on 16 vCPUs (AMD EPYC).", "HSE06 band edges of a bulk crystal in our DFT code (12 atoms): 11 s on 16 vCPUs (Intel Xeon).", "r²SCAN+rVV10 relaxation of a slab in our DFT code, 3 runs (36 to 84 atoms): 46 to 237 s each on 16 vCPUs (Intel Xeon).", "r²SCAN+rVV10 single point of a slab in our DFT code, 3 runs (36 to 84 atoms): 73 to 208 s each on 16 vCPUs (Intel Xeon)."]}